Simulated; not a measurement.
{"material": "P4₂/mcm AgTaF₆(110) on Fm-3m K₂PdCl₆(110)", "family": "junctions of semiconductors and insulators", "design": {"substrate": "K2PdCl6", "film": "AgTaF6", "fit": 1}, "method": "One abrupt interface between two stoichiometric slabs in vacuum, at 0 K, with the film strained to the substrate. Indices are on the axes of each space group's standard setting. Each crystal was relaxed beforehand in r²SCAN+rVV10 in VASP. The learned potential PET-MAD ranked its faces and endings, and with D3 chose the arrangement, and but for magnetic metals and some other magnets set the film's thinning and inner displacements and each slab's far face, which DFT holds as they are. r²SCAN+rVV10 in our DFT code (PAW, 480 eV, dipole correction) relaxed up to 6 Å on each side of the interface, and the same atoms of each slab alone, for up to three pairs of endings. The values are those of the pair with the highest work of separation less the cost of its two cuts, which is the potential's less what the bare slabs gain in DFT. Band edges are those of the unstrained bulk crystals in HSE06, plus any spin–orbit shift from r²SCAN in VASP, lined up by the atoms' potentials in each slab's middle, and followed to the interface along any field there.", "check_against_measurements": {"summary": "The valence offsets were compared with published measurements on 103 pairs, whatever face was measured, and the conduction offsets on 40, many of them derived from measured gaps. They were 0.91 and 0.93 eV off (root mean square). Half of the valence offsets were within 0.38 eV, but 19 missed by over 1 eV, and the worst by 3.9 eV. Sorted afterwards, those with a face that is said to be made neutral by a partly filled plane, or with a warning of a field, did no better than predicting no change, and those with a gap of over 6 eV were about 1.2 eV off. The work and the dipole are unchecked. About a fifth of the library was added after this comparison: most of its magnets, ordered alloys and semimetals, every crystal of over 24 atoms, and those with Pr, Nd or a noble gas.", "properties": {"valence offset": {"bar": "missed, with a mean error in a change of 0.92 eV, against a bar of 0.35 and 1.76 for predicting no change", "least_change_taken_as_resolved": "0.95 eV"}, "conduction offset": {"bar": "missed, with a mean error in a change of 0.70 eV, against a bar of 0.35 and 1.42 for predicting no change", "least_change_taken_as_resolved": "0.95 eV"}}}, "known_limit": "Our DFT code often warns that a k-mesh, which is shifted off Γ, lacks the crystal's symmetry. For 107 bulk crystals with that warning, the HSE06 gaps were within 0.1 eV of VASP's. Its effect on the slabs is untested.", "warnings": ["Nothing tests how far the two crystals would react in time, or whether this interface could be grown. Other faces, endings or oxygen contents can give very different values."], "caution": "Some of these results are doubtful; see the notes after them.", "substrate": {"formula": "K2PdCl6", "space_group": "Fm-3m", "lattice_lengths_A": [9.62, 9.62, 9.62], "face": "(110)", "cells_in_the_ending": 1, "outer_planes_before_relaxing": "Cl₂, K₂PdCl₂ at 1.6 Å (the cut goes through a plane of Cl₄, and leaves it partly filled, with Cl₂)", "on_the_relaxed_bare_face": "each element's outermost atom lies at a depth of 0.0 Å for Cl, 1.6 Å for Pd and 1.8 Å for K", "hse06_gap_eV": 2.14, "r2scan_rvv10_gap_without_spin_orbit_coupling_eV": 1.23, "spin_orbit_coupling_included": true, "bare_ionisation_energy_eV": 8.21, "bare_electron_affinity_eV": 6.07}, "film": {"formula": "AgTaF6", "space_group": "P4_2/mcm", "lattice_lengths_A": [4.951, 4.951, 9.277], "face": "(110)", "cells_in_the_ending": 1, "outer_planes_before_relaxing": "F, F₂ at 0.6 Å, Ag₂Ta₂F₆ at 1.9 Å (the cut goes through a plane of F₃, and leaves it partly filled, with F)", "on_the_relaxed_bare_face": "each element's outermost atom lies at a depth of 0.0 Å for F, 1.8 Å for Ta and 1.9 Å for Ag", "note": "The lattice lengths are the unstrained crystal's, and the bare levels the strained film's.", "hse06_gap_eV": 5.2, "r2scan_rvv10_gap_without_spin_orbit_coupling_eV": 3.81, "spin_orbit_coupling_included": true, "bare_ionisation_energy_eV": 8.58, "bare_electron_affinity_eV": 3.38}, "fit": "1 cell of AgTaF₆(110) on 1 of K₂PdCl₆(110), with [1-10] along [1-10], in 65.4 Å² and 159 atoms; the film is strained by +3.7% and −2.8% in the plane and +0.3% along its normal", "values": {"valence_offset_eV": 0.11, "conduction_offset_eV": 3.17, "work_of_separation_J_per_m2": 0.33, "shortest_distance_across_A": 2.63, "interface_dipole_eV": 0.47, "alignment": "between types I and II, as the two valence edges are nearly level"}, "standard_errors": {}, "definitions": {"valence_offset_eV": "The film's valence edge less the substrate's.", "conduction_offset_eV": "The film's conduction edge less the substrate's.", "work_of_separation_J_per_m2": "The energy to part the interface into two relaxed slabs, with the film still strained.", "shortest_distance_across_A": "The shortest distance between an atom of the substrate and one of the film.", "interface_dipole_eV": "How far joining raises the film's levels against the substrate's, from where a common vacuum level puts them."}, "search": ["the learned potential PET-MAD, with D3's dispersion, relaxed 32 placings, and has a work of separation of 0.31 J/m² for this one", "K₂PdCl₆ ends, before relaxing and in one cell of its face, in Cl₂, K₂PdCl₂ at 1.6 Å (the cut goes through a plane of Cl₄, and leaves it partly filled, with Cl₂)", "AgTaF₆ ends, before relaxing and in one cell of its face, in F, F₂ at 0.6 Å, Ag₂Ta₂F₆ at 1.9 Å (the cut goes through a plane of F₃, and leaves it partly filled, with F)"], "other_endings": [], "bonding": "shortest distance across 2.63 Å (F–Cl, the film's atom first); contacts within 1.17 times their covalent radii and 0.7 Å of both atoms' shortest: F–K 3.1 per nm² at 2.65–2.81 Å, Ag–Cl 3.1 per nm² at 2.66–2.88 Å", "structure": {"cell_A": [[6.802, 0.0, 0.0], [0.0, 9.62, 0.0], [0.0, 0.0, 60.48]], "symbols": "Cl Cl K K Pd Cl Cl Cl Cl Cl Cl K K Pd Cl Cl Cl Cl Cl Cl K K Pd Cl Cl Cl Cl Cl Cl K K Pd Cl Cl Cl Cl Cl Cl K K Pd Cl Cl Cl Cl Cl Cl K K Pd Cl Cl Cl Cl Cl Cl K K Pd Cl Cl Cl Cl F F F Ag Ag Ta Ta F F F F F F F F F F F F Ag Ag Ta Ta F F F F F F F F F F F F Ag Ag Ta Ta F F F F F F F F F F F F Ag Ag Ta Ta F F F F F F F F F F F F Ag Ag Ta Ta F F F F F F F F F F F F Ag Ag Ta Ta F F F F F F F F F", "substrate_atoms": 63, "positions_from_the_learned_potential_A": [[5.13, 9.61, 7.21], [1.66, 9.62, 7.2], [3.4, 2.22, 8.99], [3.4, 7.41, 8.99], [6.8, 0.0, 8.8], [6.8, 7.3, 8.83], [6.8, 2.33, 8.82], [1.62, 0.0, 10.48], [5.18, 0.0, 10.49], [1.77, 4.81, 10.54], [5.02, 4.81, 10.54], [6.8, 7.23, 12.23], [6.8, 2.4, 12.23], [3.4, 4.81, 12.21], [3.4, 2.49, 12.24], [3.4, 7.13, 12.23], [5.04, 4.81, 13.86], [1.76, 4.81, 13.86], [5.16, 0.0, 13.97], [1.64, 0.0, 13.97], [3.4, 2.4, 15.62], [3.4, 7.22, 15.62], [0.0, 0.0, 15.62], [0.0, 7.3, 15.62], [0.0, 2.32, 15.62], [1.64, 0.0, 17.26], [5.16, 0.0, 17.26], [1.76, 4.81, 17.38], [5.04, 4.81, 17.38], [0.0, 7.22, 19.02], [0.0, 2.4, 19.02], [3.4, 4.81, 19.02], [3.4, 2.49, 19.02], [3.4, 7.13, 19.02], [5.04, 4.81, 20.66], [1.76, 4.81, 20.66], [5.16, 0.0, 20.78], [1.64, 0.0, 20.78], [3.4, 2.4, 22.42], [3.4, 7.22, 22.42], [0.0, 0.0, 22.42], [0.0, 7.3, 22.42], [0.0, 2.32, 22.42], [1.64, 0.0, 24.06], [5.16, 0.0, 24.06], [1.76, 4.81, 24.18], [5.04, 4.81, 24.18], [0.01, 7.21, 25.8], [0.01, 2.4, 25.77], [3.4, 4.83, 25.83], [3.4, 2.5, 25.84], [3.41, 7.15, 25.79], [5.04, 4.86, 27.5], [1.78, 4.87, 27.5], [5.19, 9.56, 27.56], [1.68, 9.54, 27.58], [3.42, 2.33, 29.08], [3.42, 7.28, 29.2], [0.02, 0.02, 29.2], [0.01, 7.31, 29.33], [0.03, 2.35, 29.07], [1.61, 0.11, 30.87], [5.21, 0.13, 30.83], [0.15, 3.39, 53.28], [0.16, 9.55, 52.72], [0.16, 6.85, 52.73], [3.56, 0.86, 51.2], [3.56, 5.94, 51.22], [0.16, 3.39, 51.41], [0.16, 8.2, 51.43], [5.03, 8.19, 51.38], [2.1, 8.2, 51.38], [5.58, 4.73, 51.39], [1.54, 2.05, 51.38], [1.55, 4.72, 51.4], [5.58, 2.05, 51.38], [0.17, 6.87, 50.03], [0.16, 9.52, 50.03], [3.56, 3.38, 49.64], [0.16, 3.4, 49.5], [3.57, 9.54, 49.07], [3.57, 6.85, 49.07], [0.16, 0.86, 47.84], [0.16, 5.91, 47.84], [3.57, 3.38, 47.73], [3.57, 8.2, 47.72], [1.66, 8.2, 47.75], [5.48, 8.19, 47.75], [2.23, 4.74, 47.74], [4.91, 2.03, 47.74], [4.91, 4.74, 47.75], [2.23, 2.03, 47.74], [3.57, 6.85, 46.38], [3.57, 9.54, 46.38], [0.17, 3.39, 46.13], [3.57, 3.39, 45.83], [0.17, 9.54, 45.58], [0.17, 6.86, 45.58], [3.57, 0.92, 44.23], [3.57, 5.85, 44.22], [0.17, 3.39, 44.23], [0.17, 8.2, 44.22], [5.06, 8.2, 44.22], [2.08, 8.2, 44.22], [5.62, 4.74, 44.22], [1.51, 2.04, 44.22], [1.52, 4.73, 44.23], [5.62, 2.04, 44.23], [0.17, 6.85, 42.87], [0.17, 9.54, 42.87], [3.57, 3.39, 42.62], [0.17, 3.39, 42.32], [3.57, 9.54, 42.07], [3.57, 6.86, 42.07], [0.17, 0.92, 40.71], [0.17, 5.85, 40.71], [3.57, 3.39, 40.71], [3.57, 8.2, 40.71], [1.66, 8.2, 40.71], [5.48, 8.2, 40.71], [2.22, 4.74, 40.71], [4.91, 2.04, 40.71], [4.92, 4.73, 40.72], [2.22, 2.04, 40.72], [3.57, 6.85, 39.36], [3.57, 9.54, 39.36], [0.17, 3.39, 39.11], [3.57, 3.39, 38.81], [0.17, 9.54, 38.56], [0.17, 6.86, 38.56], [3.53, 0.8, 36.95], [3.53, 5.87, 37.24], [0.13, 3.34, 37.21], [0.13, 8.2, 37.2], [5.03, 8.21, 37.32], [2.04, 8.16, 37.21], [5.6, 4.69, 37.24], [1.49, 1.99, 37.18], [1.48, 4.69, 37.16], [5.6, 1.97, 37.23], [0.04, 6.78, 35.93], [0.12, 9.43, 35.75], [3.58, 3.28, 35.53], [0.09, 3.4, 35.31], [3.63, 8.8, 35.19], [3.69, 6.19, 34.91], [0.08, 0.21, 33.07], [0.1, 5.47, 33.92], [3.52, 2.98, 33.65], [3.57, 7.64, 33.66], [1.66, 7.47, 33.74], [5.49, 7.6, 33.56], [2.18, 4.36, 33.46], [4.89, 1.68, 33.85], [4.9, 4.3, 33.35], [2.13, 1.71, 33.92], [3.54, 6.69, 32.03], [3.43, 9.27, 32.77], [3.44, 2.72, 31.77]], "relaxed_positions_A": [[5.13, 9.61, 7.21], [1.66, 9.62, 7.2], [3.4, 2.22, 8.99], [3.4, 7.41, 8.99], [6.8, 0.0, 8.8], [6.8, 7.3, 8.83], [6.8, 2.33, 8.82], [1.62, 0.0, 10.48], [5.18, 0.0, 10.49], [1.77, 4.81, 10.54], [5.02, 4.81, 10.54], [6.8, 7.23, 12.23], [6.8, 2.4, 12.23], [3.4, 4.81, 12.21], [3.4, 2.49, 12.24], [3.4, 7.13, 12.23], [5.04, 4.81, 13.86], [1.76, 4.81, 13.86], [5.16, 0.0, 13.97], [1.64, 0.0, 13.97], [3.4, 2.4, 15.62], [3.4, 7.22, 15.62], [0.0, 0.0, 15.62], [0.0, 7.3, 15.62], [0.0, 2.32, 15.62], [1.64, 0.0, 17.26], [5.16, 0.0, 17.26], [1.76, 4.81, 17.38], [5.04, 4.81, 17.38], [0.0, 7.22, 19.02], [0.0, 2.4, 19.02], [3.4, 4.81, 19.02], [3.4, 2.49, 19.02], [3.4, 7.13, 19.02], [5.04, 4.81, 20.66], [1.76, 4.81, 20.66], [5.16, 0.0, 20.78], [1.64, 0.0, 20.78], [3.4, 2.4, 22.42], [3.4, 7.22, 22.42], [0.0, 0.0, 22.42], [0.0, 7.3, 22.42], [0.0, 2.32, 22.42], [1.64, 0.0, 24.06], [5.16, 0.0, 24.06], [1.76, 4.81, 24.18], [5.04, 4.81, 24.18], [0.01, 7.22, 25.84], [0.01, 2.4, 25.81], [3.4, 4.82, 25.83], [3.4, 2.5, 25.83], [3.41, 7.14, 25.8], [5.04, 4.84, 27.49], [1.78, 4.85, 27.49], [5.2, 9.59, 27.52], [1.69, 9.57, 27.59], [3.41, 2.29, 29.1], [3.43, 7.33, 29.24], [0.01, 0.02, 29.2], [0.0, 7.31, 29.28], [0.02, 2.35, 29.11], [1.57, 0.08, 30.88], [5.17, 0.1, 30.8], [0.15, 3.35, 53.2], [0.16, 9.5, 52.64], [0.16, 6.8, 52.65], [3.56, 0.81, 51.12], [3.56, 5.89, 51.14], [0.16, 3.35, 51.33], [0.16, 8.15, 51.35], [5.03, 8.15, 51.3], [2.1, 8.15, 51.3], [5.58, 4.69, 51.31], [1.54, 2.01, 51.3], [1.54, 4.68, 51.32], [5.58, 2.01, 51.3], [0.17, 6.82, 49.95], [0.16, 9.48, 49.95], [3.56, 3.33, 49.56], [0.16, 3.36, 49.42], [3.57, 9.5, 48.99], [3.56, 6.81, 48.99], [0.16, 0.82, 47.76], [0.16, 5.87, 47.76], [3.56, 3.34, 47.65], [3.57, 8.15, 47.64], [1.66, 8.15, 47.67], [5.48, 8.15, 47.67], [2.23, 4.7, 47.66], [4.91, 1.98, 47.66], [4.91, 4.7, 47.67], [2.22, 1.98, 47.66], [3.57, 6.81, 46.3], [3.57, 9.5, 46.3], [0.16, 3.34, 46.05], [3.57, 3.35, 45.75], [0.17, 9.5, 45.5], [0.16, 6.81, 45.5], [3.57, 0.88, 44.15], [3.57, 5.81, 44.14], [0.16, 3.34, 44.15], [0.16, 8.15, 44.14], [5.05, 8.15, 44.14], [2.08, 8.15, 44.14], [5.62, 4.69, 44.14], [1.51, 1.99, 44.14], [1.51, 4.69, 44.15], [5.62, 2.0, 44.15], [0.17, 6.81, 42.79], [0.16, 9.5, 42.79], [3.57, 3.34, 42.54], [0.16, 3.35, 42.24], [3.57, 9.5, 41.99], [3.56, 6.81, 41.99], [0.16, 0.88, 40.63], [0.16, 5.81, 40.63], [3.57, 3.34, 40.63], [3.57, 8.15, 40.63], [1.65, 8.15, 40.63], [5.48, 8.15, 40.63], [2.22, 4.69, 40.63], [4.91, 1.99, 40.63], [4.92, 4.69, 40.64], [2.22, 2.0, 40.64], [3.57, 6.81, 39.28], [3.57, 9.5, 39.28], [0.16, 3.34, 39.03], [3.57, 3.35, 38.72], [0.17, 9.5, 38.48], [0.16, 6.81, 38.48], [3.52, 0.76, 36.99], [3.52, 5.76, 37.19], [0.12, 3.29, 37.14], [0.11, 8.16, 37.13], [5.02, 8.17, 37.27], [2.02, 8.11, 37.1], [5.59, 4.64, 37.18], [1.48, 1.95, 37.09], [1.46, 4.65, 37.07], [5.6, 1.92, 37.15], [-0.01, 6.74, 35.85], [0.09, 9.39, 35.67], [3.6, 3.33, 35.47], [0.06, 3.37, 35.23], [3.67, 8.85, 35.14], [3.73, 6.23, 34.86], [0.1, 0.24, 33.1], [0.1, 5.47, 33.86], [3.53, 2.99, 33.61], [3.57, 7.69, 33.63], [1.67, 7.51, 33.73], [5.49, 7.67, 33.47], [2.2, 4.38, 33.41], [4.9, 1.69, 33.79], [4.89, 4.31, 33.26], [2.13, 1.74, 33.9], [3.52, 6.74, 31.98], [3.41, 9.32, 32.72], [3.42, 2.7, 31.72]], "largest_force_eV_per_A": 0.028}, "notes_on_the_results": {"warnings": ["K₂PdCl₆'s bare levels, and so the dipole, are those of its partly filled plane, and may be far from a real surface's. So may the line-up, where the crystals hardly bond.", "AgTaF₆'s bare levels, and so the dipole, are those of its partly filled plane, and may be far from a real surface's. So may the line-up, where the crystals hardly bond."]}, "run_times": ["structure search with the learned potential PET-MAD and D3 (159 atoms): 480 s on 16 vCPUs (Intel Xeon).", "r²SCAN+rVV10 potentials and edges of a bulk crystal in our DFT code, 2 runs (9 to 16 atoms): 6 to 7 s each on 16 vCPUs (AMD EPYC).", "HSE06 band edges of a bulk crystal in our DFT code, 2 runs (9 to 16 atoms): 9 to 10 s each on 16 vCPUs (AMD EPYC).", "r²SCAN+rVV10 relaxation of a slab in our DFT code, 3 runs (63 to 159 atoms): 35 to 1,185 s each on 16 vCPUs (AMD EPYC, Intel Xeon).", "r²SCAN+rVV10 single point of a slab in our DFT code, 3 runs (63 to 159 atoms): 53 to 119 s each on 16 vCPUs (AMD EPYC, Intel Xeon)."]}